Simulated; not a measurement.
{"formula": "K2Cm2Ti3O10", "space_group": "I4/mmm", "property": "altermagnetism and spin splitting", "method": {"name": "r²SCAN", "program": "dft", "known_error": "Its classing of a given order agreed with a second analysis for all 137 antiferromagnets in our tests, so it is as sure as the calculated order and structure."}, "notes": ["In the calculated order, spins are opposed in all of the Cm–Cm pairs at 3.86 Å and in none at 4.25 Å. The real crystal's pattern can be another.", "The values leave out spin–orbit coupling.", "The remaining notes are on the crystal's structure and ground state.", "Nearly all the compounds of Cm from which the hull is built are copies of like elements' compounds, so a missing competing phase is likelier than usual.", "The gap in r²SCAN is typically 20 to 30% too narrow, by our tests.", "With spin–orbit coupling a gap in r²SCAN is usually too narrow, so it needn't be nearer the real one than the gap without.", "r²SCAN can choose the wrong magnetic order, or give one to a crystal that really has none."], "caution": "The crystal's structure or ground state is in some doubt; see the notes after the results.", "values": {"is_altermagnet": false, "largest_spin_moment_within_a_sphere_μB": 6.56}, "structure": {"cell": {"a": 3.856, "c": 29.533}, "sites": [["K", "4e", 0, 0, 0.2921], ["Cm", "4e", 0, 0, 0.4281], ["Ti", "2a", 0, 0, 0], ["Ti", "4e", 0, 0, 0.1394], ["O", "4c", 0, 0.5, 0], ["O", "4e", 0, 0, 0.0646], ["O", "4e", 0, 0, 0.1986], ["O", "8g", 0, 0.5, 0.1257]], "relaxed_in": "r²SCAN", "starting_structure": "a guess, made by putting other elements into another crystal's structure, with its cell estimated from like compounds, by learned potentials and a fit to DFT's volumes"}, "ground_state": {"method": "r²SCAN", "program": "dft", "energy_above_hull_meV_per_atom": 15, "magnetic_order": "antiferromagnetic"}, "notes_on_the_results": {"notes": ["It isn't an altermagnet, since a translation takes one spin's atoms to the other's, which makes the two spins' bands the same at every k-point. None of the orders that were searched is one.", "The remaining notes are on the crystal's structure and ground state.", "The ground state's band edges weren't searched for again with spin–orbit coupling, so its gap with that may be too wide."]}}